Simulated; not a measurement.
{"formula": "Na2In2S3", "space_group": "C2/m", "property": "Bader charges", "method": {"name": "r²SCAN, with Bader's analysis of the density", "program": "our DFT code", "known_error": "In our tests on over 100 crystals, our DFT code's and VASP's mean charges of an element differed by 0.01 e in the median, and by about 0.3 e at most, in perchlorates, where our DFT code's match a calculation with all the electrons."}, "notes": ["A Bader charge is not an oxidation state: in a salt it's usually smaller, and in an alloy it also counts how the atoms share the space.", "Our own script averages the atoms' charges, and gives any maximum of the density on a bond between two like atoms of a non-metal or metalloid to those atoms.", "The remaining notes are on the crystal's structure and ground state.", "The gap in r²SCAN is typically 20 to 30% too narrow, by our tests."], "structure": {"cell": {"a": 6.873, "b": 11.878, "c": 8.761, "beta": 104.66}, "sites": [["Na", "2a", 0, 0, 0], ["Na", "2d", 0, 0.5, 0.5], ["Na", "4g", 0, 0.3397, 0], ["In", "8j", 0.0545, 0.1683, 0.6618], ["S", "4i", 0.2625, 0, 0.7792], ["S", "8j", 0.2357, 0.1669, 0.212]], "relaxed_in": "r²SCAN", "starting_structure": "a guess, made by putting other elements into another crystal's structure, and relaxing or resizing it with learned potentials"}, "values": {"mean_charges_e": {"Na": 0.88, "In": 0.9, "S": -1.18}, "mean_basin_volumes_Å3": {"Na": 10.2, "In": 23.5, "S": 35.2}}, "ground_state": {"method": "r²SCAN", "program": "our DFT code", "energy_above_hull_meV_per_atom": 0, "magnetic_order": "none"}, "run_times": {"this_property": ["Our DFT code, r²SCAN single point with Bader charges (14 atoms, 135 k-points): 19 s on 16 vCPUs (Intel Xeon)."]}}